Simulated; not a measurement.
{"formula": "Pt2AuS4", "space_group": "P2/m", "property": "effective masses", "method": {"name": "r²SCAN without spin–orbit coupling or phonons, as the bare bands' conductivity masses, averaged over each edge's carriers at 300 K", "program": "The DFT code and BoltzTraP2 26.3.1"}, "notes": ["A carrier's mass is the harmonic mean over directions.", "The distance to the next band is the least at one k-point, among the states within 0.1 eV of the edge.", "Spin–orbit coupling on its heavy atoms can change the masses markedly.", "Coordinates of k are in the reciprocal axes of the conventional cell."], "caution": "Some of these results are doubtful; see the notes after them.", "structure": {"cell": {"a": 6.315, "b": 7.103, "c": 6.705, "beta": 116.1}, "sites": [["Pt", "1a", 0, 0, 0], ["Pt", "1g", 0.5, 0, 0.5], ["Pt", "2j", 0.5, 0.2466, 0], ["Au", "2n", 0.238, 0.5, 0.4244], ["S", "2m", 0.2328, 0, 0.7939], ["S", "2n", 0.2519, 0.5, 0.7857], ["S", "4o", 0.2946, 0.221, 0.2262]], "relaxed_in": "r²SCAN", "starting_structure": "a guess, made by putting other elements into another crystal's structure, and relaxing or resizing it with learned potentials"}, "values": {"electron_mass_mₑ": 0.33, "electron_masses_by_direction_mₑ": {"along b": 0.26, "at 11° from [101]": 0.31, "at 7° from [10−1]": 0.46}, "electron_density_of_states_mass_mₑ": 0.5, "effective_density_of_conduction_states_at_300_K_per_cm3": 8.9e+18, "conduction_bottom_at": "near k = (0.32, 0.5, 0.25)", "distance_to_the_next_conduction_band_eV": 0.16, "hole_mass_mₑ": 0.9, "hole_masses_by_direction_mₑ": {"at 15° from c": 0.47, "at 15° from the normal to the bc plane": 1.4, "along b": 2.1}, "hole_density_of_states_mass_mₑ": 1.1, "effective_density_of_valence_states_at_300_K_per_cm3": 3.1e+19, "valence_top_at": "zone-boundary point k = (0, 0.5, 0)", "distance_to_the_next_valence_band_eV": 0.36}, "ground_state": {"method": "r²SCAN", "program": "dft", "energy_above_hull_meV_per_atom": 58, "magnetic_order": "none"}, "notes_on_the_results": {"notes": ["The gap of these bands, 0.36 eV, is well under HSE06's with spin–orbit coupling, 0.98, so a light band's mass is probably too light.", "The remaining notes are on the crystal's structure and ground state.", "In r²SCAN, a gap as narrow as this crystal's is often half the real one, or less."], "on_the_method": {"known_error": "These bands' gap is far from HSE06's, which our tests don't cover, and a light band's mass can then be off by a factor of two or more."}}, "run_times": {"this_property": ["r²SCAN single point with band energies, 6 runs (14 atoms, 96 k-points): from 9 s (bands at 64 k-points) to 32 s (bands at 320 k-points) on 16 vCPUs, summing to 1.8 min.", "r²SCAN single point with band energies (14 atoms, 96 k-points, bands at 1 k-point): 13 s on 4 vCPUs (AMD EPYC).", "BoltzTraP2, band interpolation and Boltzmann transport (14 atoms, 5 bands, 762 irreducible k-points): 21 s on 4 vCPUs (Intel Xeon).", "Together these used 32 vCPU-minutes."]}}